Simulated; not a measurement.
{"material": "Fm-3m Pd(100) on Pnma Sb₂Se₃(100)", "family": "metals on semiconductors and insulators", "design": {"substrate": "Sb2Se3", "film": "Pd", "fit": 1}, "method": "One abrupt interface between two stoichiometric slabs in vacuum, at 0 K, with the film strained to the substrate. Indices are on the axes of each space group's standard setting. Each crystal was relaxed beforehand in r²SCAN+rVV10 in VASP. The learned potential PET-MAD ranked its faces and endings, and with D3 chose the arrangement, and but for magnetic metals and some other magnets set the film's thinning and inner displacements and each slab's far face, which DFT holds as they are. r²SCAN+rVV10 in our DFT code (PAW, 480 eV, dipole correction) relaxed up to 6 Å on each side of the interface, and the same atoms of each slab alone, for up to three pairs of endings. The values are those of the pair with the highest work of separation less the cost of its two cuts, which is the potential's less what the bare slabs gain in DFT. Band edges are those of the unstrained bulk crystals in HSE06, plus any spin–orbit shift from r²SCAN in VASP, lined up by the atoms' potentials in each slab's middle, and followed to the interface along any field there.", "check_against_measurements": {"summary": "The barriers were compared with published measurements on 249 pairs, whatever face was measured and with a pair's two barriers related by its measured gap, and were 0.45 eV off for electrons and 0.53 for holes (root mean square), with the largest misses on wide gaps. Their differences between two substrates under one metal beat predicting none, though for electrons only narrowly without the gaps of over 5 eV, but those between two metals on one substrate didn't: they were 0.44 eV off against 0.38, though 70% of those measured at 0.2 eV or more had the right sign. The works were compared with those of 62 pairs, mostly from liquid drops on ceramics or glass and then raised by 28% (the median by which the solid metals' calculated surface energies exceed their liquids' measured surface tensions), and were 0.76 J/m² too high on average, most of all on nitrides, SiC and diamond, and their differences were worse than predicting none (1.04 against 0.54 J/m²). The dipole is unchecked. Where two metals' barriers were calculated to differ by 0.65 eV or more, the measured difference was typically a third of that, so a ranking of metals is the calculation's, and may not hold in real contacts. The 25 electron barriers that were calculated at 0.6 eV or less, with 1.5 eV or more for holes, were 0.5 eV too low on average. About a fifth of the library was added after this comparison: most of its magnets, ordered alloys and semimetals, every crystal of over 24 atoms, and those with Pr, Nd or a noble gas. Eleven electron barriers with those metals, seven of them Cr's, were then 0.77 eV off, or 0.43 without Cr on BN, which was 2.2 eV too low. Three more were stopped unfinished.", "properties": {"electron barrier": {"bar": "missed, with an error in a change of substrate of 0.63 eV, against a bar of 0.40 and 1.31 for predicting no change", "least_change_taken_as_resolved": "0.65 eV"}, "hole barrier": {"bar": "missed, with an error in a change of substrate of 0.80 eV, against a bar of 0.40 and 1.71 for predicting no change", "least_change_taken_as_resolved": "0.8 eV"}}, "failed": {"a barrier's change between two metals on one substrate": "an error of 0.44 eV, against a bar of 0.40 and 0.38 for predicting no change", "work of separation": "an error in a change of 1.04 J/m², against a bar of 0.45 and 0.54 for predicting no change"}}, "known_limit": "Against measurements of liquid metals on crystals with a gap, this method's works of separation did worse than predicting no change. They are those of ideal, clean faces, and can be many times the measured ones, above all on diamond, SiC and nitrides.", "warnings": ["Nothing tests how far the two crystals would react in time, or whether this interface could be grown. Other faces, endings or oxygen contents can give very different values."], "caution": "Some of these results are doubtful; see the notes after them.", "substrate": {"formula": "Sb2Se3", "space_group": "Pnma", "lattice_lengths_A": [11.993, 3.991, 11.636], "face": "(100)", "cells_in_the_ending": 1, "outer_planes_before_relaxing": "Se, SbSe at 0.9 Å, SbSe at 2.0 Å, SbSe at 3.0 Å", "on_the_relaxed_bare_face": "each element's outermost atom lies at a depth of 0.0 Å for Se and 0.9 Å for Sb", "hse06_gap_eV": 1.34, "r2scan_rvv10_gap_without_spin_orbit_coupling_eV": 1.12, "spin_orbit_coupling_included": true, "bare_ionisation_energy_eV": 5.47, "bare_electron_affinity_eV": 4.13}, "film": {"formula": "Pd", "space_group": "Fm-3m", "lattice_lengths_A": [3.897, 3.897, 3.897], "face": "(100)", "cells_in_the_ending": 1, "outer_planes_before_relaxing": "Pd, Pd at 1.9 Å", "note": "The lattice lengths are the unstrained crystal's, and the bare levels the strained film's.", "bare_work_function_eV": 5.17}, "fit": "6 cells of Pd(100) on 1 of Sb₂Se₃(100), with [001] along [010], in 46.4 Å² and 76 atoms; the film is strained by +2.4% and −0.5% in the plane and −1.3% along its normal", "values": {"electron_barrier_eV": 1.04, "hole_barrier_eV": 0.3, "work_of_separation_J_per_m2": 2.28, "shortest_distance_across_A": 2.4, "interface_dipole_eV": -0.01}, "standard_errors": {}, "definitions": {"electron_barrier_eV": "The substrate's conduction edge less the Fermi level.", "hole_barrier_eV": "The Fermi level less the substrate's valence edge.", "work_of_separation_J_per_m2": "The energy to part the interface into two relaxed slabs, with the film still strained.", "shortest_distance_across_A": "The shortest distance between an atom of the substrate and one of the film.", "interface_dipole_eV": "How far joining raises the film's levels against the substrate's, from where a common vacuum level puts them."}, "search": ["the learned potential PET-MAD, with D3's dispersion, relaxed 32 placings, and has a work of separation of 2.32 J/m² for this one", "Sb₂Se₃ ends, before relaxing and in one cell of its face, in Se, SbSe at 0.9 Å, SbSe at 2.0 Å, SbSe at 3.0 Å"], "other_endings": [], "bonding": "shortest distance across 2.40 Å (Pd–Se, the film's atom first); contacts within 1.17 times their covalent radii and 0.7 Å of both atoms' shortest: Pd–Se 17.2 per nm² at 2.40–2.73 Å, Pd–Sb 17.2 per nm² at 2.55–2.97 Å", "structure": {"cell_A": [[3.991, 0.0, 0.0], [0.0, 11.636, 0.0], [0.0, 0.0, 48.0]], "symbols": "Se Sb Se Se Sb Sb Se Se Sb Se Se Sb Se Se Sb Sb Se Se Sb Se Se Sb Se Se Sb Sb Se Se Sb Se Se Sb Se Se Sb Sb Se Se Sb Se Pd Pd Pd Pd Pd Pd Pd Pd Pd Pd Pd Pd Pd Pd Pd Pd Pd Pd Pd Pd Pd Pd Pd Pd Pd Pd Pd Pd Pd Pd Pd Pd Pd Pd Pd Pd", "substrate_atoms": 40, "positions_from_the_learned_potential_A": [[0.99, 2.22, 6.84], [2.99, 0.53, 7.71], [2.99, 5.28, 7.66], [1.0, 10.08, 8.84], [0.99, 4.04, 8.9], [2.99, 7.88, 9.82], [2.99, 1.49, 10.09], [0.99, 6.42, 10.92], [0.99, 11.21, 11.17], [2.99, 9.39, 11.99], [1.0, 3.57, 12.95], [2.99, 5.38, 13.72], [2.99, 0.63, 13.94], [1.0, 7.3, 14.83], [1.0, 2.0, 15.11], [2.99, 9.64, 15.83], [2.99, 4.33, 16.11], [1.0, 11.0, 17.0], [1.0, 6.26, 17.21], [2.99, 8.07, 17.99], [1.0, 2.25, 18.94], [2.99, 0.44, 19.72], [2.99, 5.18, 19.93], [1.0, 10.15, 20.82], [1.0, 3.82, 21.1], [2.99, 7.81, 21.82], [2.99, 1.49, 22.1], [1.0, 6.45, 22.99], [1.0, 11.2, 23.2], [2.99, 9.39, 23.98], [1.13, 3.8, 24.84], [3.17, 5.66, 25.94], [3.12, 0.48, 25.91], [1.14, 7.2, 27.26], [1.13, 2.05, 26.74], [3.15, 11.48, 29.8], [3.14, 4.1, 28.05], [1.15, 2.28, 30.13], [1.15, 5.66, 29.55], [3.14, 8.29, 29.96], [3.15, 7.94, 41.16], [1.15, 7.94, 39.27], [3.15, 7.94, 37.37], [1.15, 7.92, 35.46], [3.15, 7.87, 33.52], [1.15, 7.92, 31.42], [3.15, 0.18, 41.16], [1.15, 0.18, 39.27], [3.15, 0.18, 37.37], [1.15, 0.19, 35.47], [3.15, 0.18, 33.58], [1.15, 0.12, 31.51], [1.15, 9.88, 41.16], [3.15, 9.88, 39.27], [1.15, 9.88, 37.37], [3.15, 9.86, 35.46], [1.15, 9.86, 33.6], [3.15, 9.87, 31.77], [3.15, 4.06, 41.16], [1.15, 4.06, 39.27], [3.15, 4.06, 37.37], [1.15, 4.07, 35.45], [3.15, 4.11, 33.53], [1.15, 4.14, 31.67], [1.15, 2.12, 41.16], [3.15, 2.12, 39.27], [1.15, 2.12, 37.37], [3.15, 2.14, 35.45], [1.15, 2.11, 33.53], [3.15, 2.1, 31.56], [1.15, 6.0, 41.16], [3.15, 6.0, 39.27], [1.15, 6.0, 37.37], [3.15, 6.0, 35.47], [1.15, 6.03, 33.51], [3.15, 6.01, 31.37]], "relaxed_positions_A": [[0.99, 2.22, 6.84], [2.99, 0.53, 7.71], [2.99, 5.28, 7.66], [1.0, 10.08, 8.84], [0.99, 4.04, 8.9], [2.99, 7.88, 9.82], [2.99, 1.49, 10.09], [0.99, 6.42, 10.92], [0.99, 11.21, 11.17], [2.99, 9.39, 11.99], [1.0, 3.57, 12.95], [2.99, 5.38, 13.72], [2.99, 0.63, 13.94], [1.0, 7.3, 14.83], [1.0, 2.0, 15.11], [2.99, 9.64, 15.83], [2.99, 4.33, 16.11], [1.0, 11.0, 17.0], [1.0, 6.26, 17.21], [2.99, 8.07, 17.99], [1.0, 2.25, 18.94], [2.99, 0.44, 19.72], [2.99, 5.18, 19.93], [1.0, 10.15, 20.82], [1.0, 3.82, 21.1], [2.99, 7.81, 21.82], [2.99, 1.49, 22.1], [1.0, 6.45, 22.99], [1.0, 11.2, 23.2], [2.99, 9.39, 23.98], [1.13, 3.79, 24.89], [3.19, 5.67, 25.93], [3.1, 0.48, 25.9], [1.14, 7.23, 27.28], [1.11, 2.02, 26.77], [3.14, 11.44, 29.78], [3.13, 4.13, 28.07], [1.15, 2.26, 30.18], [1.14, 5.7, 29.53], [3.14, 8.35, 29.96], [3.14, 7.96, 41.19], [1.15, 7.96, 39.3], [3.14, 7.96, 37.4], [1.15, 7.94, 35.49], [3.14, 7.89, 33.52], [1.15, 7.93, 31.42], [3.14, 0.2, 41.19], [1.15, 0.2, 39.3], [3.14, 0.2, 37.4], [1.15, 0.21, 35.5], [3.14, 0.21, 33.58], [1.15, 0.14, 31.51], [1.15, 9.9, 41.19], [3.14, 9.9, 39.3], [1.15, 9.9, 37.4], [3.14, 9.88, 35.48], [1.15, 9.88, 33.61], [3.14, 9.88, 31.8], [3.14, 4.08, 41.19], [1.15, 4.08, 39.3], [3.14, 4.08, 37.4], [1.15, 4.09, 35.48], [3.14, 4.14, 33.56], [1.15, 4.15, 31.67], [1.15, 2.14, 41.19], [3.14, 2.14, 39.3], [1.15, 2.14, 37.4], [3.14, 2.16, 35.49], [1.15, 2.14, 33.56], [3.14, 2.15, 31.6], [1.15, 6.02, 41.19], [3.14, 6.02, 39.3], [1.15, 6.02, 37.4], [3.14, 6.02, 35.49], [1.15, 6.04, 33.52], [3.14, 6.02, 31.38]], "largest_force_eV_per_A": 0.046}, "notes_on_the_results": {"warnings": ["The joined cell has rearranged, moving an atom of Se in Sb₂Se₃ by 3.1 Å, and another search could end elsewhere."]}, "run_times": ["structure search with the learned potential PET-MAD and D3 (76 atoms): 120 s on 16 vCPUs (Intel Xeon).", "r²SCAN+rVV10 potentials and edges of a bulk crystal in our DFT code (20 atoms): 27 s on 16 vCPUs (AMD EPYC).", "HSE06 band edges of a bulk crystal in our DFT code (20 atoms): 43 s on 16 vCPUs (AMD EPYC).", "r²SCAN+rVV10 relaxation of a slab in our DFT code, 3 runs (36 to 76 atoms): 36 to 272 s each on 16 vCPUs (AMD EPYC, Intel Xeon).", "r²SCAN+rVV10 single point of a slab in our DFT code, 3 runs (36 to 76 atoms): 46 to 262 s each on 16 vCPUs (AMD EPYC)."]}